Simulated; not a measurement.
{"reaction": "SiCl3(CH2CH2CH3) + SiH(OSiH3)3 → Si(OSiH3)3(SiCl2(CH2CH2CH3)) + HCl", "site": "SiH(OSiH3)3 stands for a hydride. The surface is silica.", "what": "Exchange. It breaks Si–Cl and H–Si, and makes Si–Si and H–Cl.", "about": "In area-selective deposition, unwanted growth often starts at a few sites or flaws of the surface that should stay bare. This is one first reaction at such a site, of a precursor, a fragment of one, an inhibitor, a co-reactant or a by-product. The second reactant is a small molecule that stands for one site of a surface, and its other groups only cap the bonds that would go on into the solid. It's free in the gas, so it lacks the solid's stiffness, crowding and neighbouring sites, and a cap that bends round and binds can set a value or a trend. Each molecule is taken as a monomer, though some dimerise, as many of Al's do. The entropies and rates are those of two free molecules, so they don't give a chance of sticking to a surface. The reaction was listed by rule, so the same pair may react faster in another way, and its molecules may never have been made. A complex may be held by a cap, and needn't be the lowest. Formulas show which atoms were joined at the start, and no multiple bonds.", "method": {"program": "PySCF 2.15.1, in Gaussian basis sets with density fitting. Elements beyond Kr have scalar-relativistic core potentials, and lighter ones no relativity.", "search": "The learned potential OrbMol-v2 searched each molecule's shapes, conformers and spins. It sought the path from random guesses with the bonds half made, and by drawing the free molecules together, and followed each saddle down on both sides. Isomers of one complex are taken to interconvert freely.", "structures": "The lowest few forms of each molecule and the lowest path's saddles were relaxed in ωB97X-D3(BJ), in def2-TZVP with def2-SVP on C and H. So were that path's intermediates, and the reactants' complex and the deepest one where the potential binds them by over 34 kJ/mol, in one whole spin. That functional also gave the harmonic vibrations (by finite differences), the dipoles, the Mayer bond orders and the Hirshfeld charges, whose free atoms are spherical, spin-restricted Hartree–Fock ones.", "energies": "Single points on those structures in def2-TZVPD, with no counterpoise correction. ωB97M-V is the main method, and each molecule has the spin that is lowest in it. Open shells are unrestricted, and so is a singlet saddle, pair's complex or molecule with a partly filled d shell, where ωB97X-D3(BJ) finds that lower. Those states were tested for stability only in that functional, from which the others start. The d⁰ molecules of Cr, Ru and Os were tested too, unless a doubt says otherwise, but are taken as open shells only where all four functionals prefer that by 8 kJ/mol or more, since exact exchange favours it. Other singlet molecules are restricted and untested. r²SCAN has no exact exchange, and usually puts barriers too low. Spin–orbit coupling is left out, but for the levels of free O, OH and halogen atoms, which are from separate first-order PBE0 runs in our DFT code.", "thermal_terms": "Ideal gases at 1 bar, of rigid rotors with unscaled harmonic vibrations, each in one conformer. The entropy of modes under about 100 cm⁻¹ is damped by Grimme's formula. All the methods share these terms.", "rates": "Transition-state theory from the free reactants over each saddle, with Eckart's tunnelling. That is in series with their meeting, as hard spheres 5 Å across, and with the products' parting, by detailed balance with such a meeting (or for a single product, with its falling apart at kT/h). They're forward rates, in the limit of high pressure, with any complex in a steady state. An error of 10 kJ/mol changes one eightfold at 300 °C. The shared entropies' error can be tenfold too, and isn't in the spread."}, "known_errors": ["Against measurements on small molecules, ωB97M-V missed three of our five marks. Its reaction enthalpies are off by 7 kJ/mol on average (8%) in 27 cases with no transition metal, which passed, and by 20 (24%) in 14 with one, which missed. Its 16 rates of abstraction are off threefold on average, which passed. Its 12 other rates are off twentyfold, and their changes between like cases by 106%, which missed. The worst are its only two of transition metals: Ti(NMe2)4 with NH3 is ten million times too slow, for no known reason, and Fe(CO)4 with H2, which changes spin, 20,000 times too fast. Its 20 activation energies are off by 7 kJ/mol (42%), which missed. In that order CCSD(T), which lacks that Ti case, is off by 6%, 16%, elevenfold, eightfold and 21%. Four more cases have no calculated rate. Nearly all the rates are of silanes and germanes, and none is of Mo, W, Ru, Rh or Ir, nor of an exchange between centres, a silylation, an addition to an oxo or a transfer of O.", "In 47 random cases with a rate, most of them small, a separate search from other random starts gave one over ten times higher in 1 (2%), by 300,000 times, and over ten times lower in 2.", "DFT refines only the potential's lowest saddle for a stage, unless that fails. ", "No site's model was checked against a measurement on a surface. So a small difference between two sites may be chance."], "molecules": {"SiCl3(CH2CH2CH3)": {"spin": "singlet", "reacting_bonds": ["Si–Cl 2.04 Å, order 1.20"], "charges_e": ["Si +0.36"], "dipole_D": 2.25, "symmetry_number": 1}, "SiH(OSiH3)3": {"spin": "singlet", "reacting_bonds": ["H–Si 1.47 Å, order 0.97"], "dipole_D": 0.9, "symmetry_number": 3}, "Si(OSiH3)3(SiCl2(CH2CH2CH3))": {"spin": "singlet", "reacting_bonds": ["Si–Si 2.32 Å, order 0.89"], "charges_e": ["Si +0.28"], "dipole_D": 1.89, "symmetry_number": 1}, "HCl": {"spin": "singlet", "reacting_bonds": ["H–Cl 1.28 Å, order 0.99"], "dipole_D": 1.26, "symmetry_number": 1}}, "reaction_enthalpy_at_298_K_kJ_mol": {"ωB97M-V": 105.4, "PW6B95-D3(BJ)": 94.9, "PBE0-D3(BJ)": 90.2, "r²SCAN-D4": 102.2, "range": "15.2 kJ/mol, 15% of their mean size", "signs": "agree"}, "of_which_zero_point_kJ_mol": -5.8, "reaction_entropy_at_298_K_J_mol_K": -40.6, "ωB97M-V_reaction_free_energy_at_1_bar_kJ_mol": {"100 °C": 120.8, "200 °C": 125.1, "300 °C": 129.2, "400 °C": 133.3}, "paths": [{"whole_spin": "singlet", "tries": 200, "path": "The lowest found. A lower one may exist.", "stages": [{"saddle_between": "the reactants' complex and the products' complex, by descents in DFT", "imaginary_mode_cm-1": "895i", "enthalpy_over_the_free_reactants_at_298_K_kJ_mol": {"ωB97M-V": 238.2, "PW6B95-D3(BJ)": 220.6, "PBE0-D3(BJ)": 212.5, "r²SCAN-D4": 213.9, "range": "25.7 kJ/mol, 12% of their mean size", "signs": "agree"}, "of_which_zero_point_kJ_mol": -1.9, "entropy_at_298_K_J_mol_K": -200.4, "parting": ["Si–Cl 2.82 Å, order 0.31", "H–Si 1.75 Å, order 0.29"], "forming": ["Si–Si 2.64 Å, order 0.49", "H–Cl 1.75 Å, order 0.29"], "other_bonds_between_the_two": ["Si–H 1.66 Å, order 0.33"], "charge_on_the_first_reactants_atoms_e": -0.08, "structure_Å": "C 0.00 0.00 0.00; H -0.66 0.85 -0.26; H 1.02 0.24 -0.33; H -0.34 -0.86 -0.59; C -0.03 -0.29 1.50; H 0.41 0.56 2.05; H 0.62 -1.16 1.72; C -1.43 -0.55 2.06; H -2.10 0.31 1.89; H -1.38 -0.72 3.15; Si -2.27 -2.08 1.44; Cl -4.06 -2.53 2.26; Cl -3.62 -0.33 -0.31; Cl -1.01 -3.62 2.03; Si -3.18 -1.61 -3.28; H -2.09 -0.63 -3.08; H -4.52 -1.01 -3.22; H -3.00 -2.26 -4.61; O -3.05 -2.85 -2.18; Si -2.24 -3.32 -0.89; H -2.71 -1.80 -0.14; O -2.86 -4.66 -0.28; Si -4.34 -5.37 0.00; H -5.42 -4.38 -0.25; H -4.47 -6.52 -0.93; H -4.37 -5.84 1.40; O -0.67 -3.38 -1.17; Si 0.81 -4.02 -0.80; H 1.54 -3.07 0.08; H 1.54 -4.18 -2.08; H 0.65 -5.33 -0.13"}]}], "rates": {"°C": [100, 200, 300, 400], "log10_rate_constant_cm3_per_molecule_and_s": {"ωB97M-V": [-50.0, -42.8, -38.1, -34.7], "PW6B95-D3(BJ)": [-47.5, -40.9, -36.5, -33.3], "PBE0-D3(BJ)": [-46.4, -40.0, -35.7, -32.7], "r²SCAN-D4": [-46.6, -40.1, -35.9, -32.8], "range": [3.6, 2.8, 2.4, 2.0]}, "ωB97M-V_log10_chance_per_collision": [-40.4, -33.2, -28.5, -25.2], "ωB97M-V_limited_at_300_°C_by": "a saddle", "ωB97M-V_tunnelling_factor_at_the_highest_saddle": [1.7, 1.4, 1.2, 1.2]}, "run_times": ["search over shapes, conformers and spins, with the learned potential OrbMol-v2, 3 runs (2 to 17 atoms): 10 to 73 s each on 4 vCPUs (AMD EPYC).", "ωB97X-D3(BJ) relaxations and vibrations, and single points in four functionals, in PySCF, 2 runs (14 to 17 atoms): 528 to 1,118 s each on 8 vCPUs (AMD EPYC).", "search over shapes, conformers and spins, with the learned potential OrbMol-v2 (29 atoms): 213 s on 16 vCPUs (AMD EPYC).", "ωB97X-D3(BJ) relaxations and vibrations, and single points in four functionals, in PySCF (29 atoms): 3,054 s on 32 vCPUs (Intel Xeon).", "ωB97X-D3(BJ) relaxations and vibrations, and single points in four functionals, in PySCF (2 atoms): 8 s on 4 vCPUs (AMD EPYC).", "search for a reaction's path, with the learned potential OrbMol-v2, 2 runs (31 atoms): 1,446 to 1,498 s each on 16 vCPUs (AMD EPYC).", "ωB97X-D3(BJ) saddle search and vibrations, and single points in four functionals, in PySCF (31 atoms): 11,334 s on 32 vCPUs (AMD EPYC)."]}